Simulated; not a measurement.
{"series": "Thermal ALD from Ru(C6H6)(chd) and O3", "what_changes": "the film or its face", "about": "These values are gathered from the members' own records, and the series may have further members that aren't given here. A pair of members is compared in the methods that have both. The methods disagree on it if two put it in opposite orders, each by more than any stated margin, and it's otherwise too close to tell if one is within that margin. Signs are counted likewise. A percentage is null where the mean size is within the margin. Agreement between methods doesn't show that they're right.", "quantities": [{"quantity": "the lowest temperature at which the film grows, limited or not, in K", "methods_and_checks": ["Our own mean-field simulations of thermal ALD on one face of the film, every 25 °C from 50 to 650 °C, with rate constants from plane-wave DFT: rev-vdW-DF2's structures and vibrations, and each functional's single points. Doses are 10 Pa of the precursor for 2 s and 100 Pa of each co-reactant for 10 s. optB88-vdW is close kin to rev-vdW-DF2, and RPBE has no dispersion, which can give a molecule a false barrier to landing. The model has only the film's own surface and buries free carbon only where a quantity says so, so it can miss the decomposition that ends a real window. It assumes that by-products never return, so that an uphill cycle can run, that a dose of Si or B limits itself, and that just one layer of a compound film can react in a cycle, and mixes freely. It also assumes that H and a co-reactant's own species don't crowd the precursor's, though in DFT's layers they do. Many windows rest on that, so a note gives rev-vdW-DF2's value with shared crowding where it differs. Each cycle has its own list of steps, whose choice can change a carbon-bearing precursor's growth hundreds of times, and decide whether there is any. A full layer can jam, since a step's products need their whole size in it, which can give a false lack of growth. Growth can be very sensitive to those sizes: making one residue 7% smaller cut one cycle's a hundredfold, and giving fragments that differ only in H their own sizes, in place of one, moved some onsets by over 200 K, in several functionals alike. Growth counts as the film's where it's near its composition, the precursor doesn't go on depositing with its residues, and no one foreign solid stays favoured, with over one atom a nm² of its foreign elements on the face, through all the doses (in unlimited growth, the precursor's) of the last cycle, or of most of the last ones where they swing. One usually is after some dose, so a real film may be impure. Growth doesn't count as self-limited where a longer dose of the precursor, or of a co-reactant with Al or Zn, was found to raise the deposit steeply, to several layers. All four functionals put every checked deposition from a halide, a carbonyl or RuO4 too far uphill, by about half of its enthalpy's mean size, so a lack of growth, or etching, may be false even where they agree. This model missed our pass mark against published processes (70% of each outcome right, and temperatures within 50 K, better than guessing their median and 75% in order). So did an earlier version, whose cases guided its changes. It ran at its own doses, on flat faces, and is fitted to no case, but wasn't built blind to any. Growth counted, self-limited or not, at any temperature that the paper tried, unless one foreign solid stayed favoured. The figures are rev-vdW-DF2's. Its new cases are too few for a pass. Of 6 processes that grew the metal, it grew it in 3, but all of those are just old cases with one more dose. In 6 that grew an oxide or a nitride, it grew no metal, but nothing else either. For 7 precursors, its temperatures of decomposition were a mean 219 K from the published ones (42% of the absolute temperature; +162 K with its sign), or 120 K (23%; +40 K) if their carbon can become graphite, against 85 K for guessing their median. Many of the published ones are only upper bounds, and one is disputed. On the old cases, which are no test of the changes, it grew the metal in 19 of the 24 that did (RPBE in 4, and rev-vdW-DF2 in 2 if every adsorbate crowds every other), and wrongly in 3 of the 11 that didn't. It was off by 78 K (16%; +58 K) in 18 lowest reported temperatures of growth, against 47 K for guessing, and by 267 K (50%; +255 K) in 8 of decomposition, or 126 K (24%; +37 K) with graphite, against 86 K. Temperatures outside 50 to 650 °C count as those ends, and without graphite 9 of the 15 precursors didn't decompose below 650 °C. Most of the processes that grew the metal burn the ligands of Ru, Rh or Ir, and none confirms the model's growth from a chloride, or of a silicide or an aluminide. The model also missed our pass mark on published processes for Co, Cu, Ni, Pt, W and four nitrides, with no silicide or aluminide among them. They were listed beforehand, but the model was then changed after runs on closely related cycles, and a few weren't calculated. In rev-vdW-DF2 it grew the metal in 13 of 15 that did (7 if every adsorbate crowds every other, and 4 in RPBE), though two of those were only a Cu precursor's own decomposition. The count stayed at 13 until more of nitrogen's steps were added, which made it 14, but that came after these results had been seen, so the gain is no test. It grew the metal in just 2 of 12 more that had been set aside as poorer tests. It grew a conducting nitride in 2 of 10 that did, and only from 450 °C. Of 28 that gave an oxide, another nitride or nothing, it wrongly grew the conductor in 11 (4 with that crowding), and nothing in 14. With O₂ or O₃ as the only co-reactant, all 12 processes of Co, Cu, Ni and W really gave oxides, but it gave the metal in 7. It was off by a mean 122 K (23% of the absolute temperature; +89 K with its sign) in 11 lowest reported temperatures of growth, most of all on the nitrides, against 79 K for guessing their median. In 11 temperatures of decomposition, many only bounds and none on Cu or Ni, it was off by 264 K (51%; +264 K), or 135 K (26%; +84 K) with graphite, against 66 K. Those figures count as 650 °C the 2 that didn't grow below that, and the 7 that didn't decompose (1 with graphite)."], "members": [{"member": "Ru(0001)", "note": "None up to 923 K in RPBE. With shared crowding, none. How much of it would form wasn't calculated. At 350 °C rev-vdW-DF2 favours solid C after Ru(C6H6)(chd), by 0.57 eV an atom; and RuO2 after O3, by 0.77 eV an atom. The model keeps such atoms on top, for another dose to remove, so a real film may be less pure, or that solid. Its outcome depends on steps whose tops weren't found. The precursor's carbon has no sink in the model's main runs, so any that stays shuts the face, and limits the growth by assumption. A lack of deposition by the precursor alone, or a window's upper end, is therefore no sign that it's stable. In the other limit, if its carbon can also become graphite with no barrier, which may be too easy, the precursor alone first goes on depositing at 50 °C in rev-vdW-DF2. Only bare C atoms and chains become graphite, so any other fragments can jam the face, and delay that by over 100 K. Up to 400 °C the film is etched as RuO4 in only some functionals (350 to 400 °C in RPBE), so that may be their error.", "r²SCAN+rVV10": 598.0, "optB88-vdW": 598.0}, {"member": "Ru(10-11)", "note": "None up to 923 K in RPBE. With shared crowding, none. The cycles already deposit from 548 K in rev-vdW-DF2 (solid RuO2) and 548 K in optB88-vdW (solid RuO2), and only the favouring of that solid keeps this from counting. How much of it would form wasn't calculated. At 350 °C rev-vdW-DF2 favours solid C after Ru(C6H6)(chd), by 0.48 eV an atom; and RuO2 after O3, by 0.66 eV an atom. The model keeps such atoms on top, for another dose to remove, so a real film may be less pure, or that solid. The precursor's carbon has no sink in the model's main runs, so any that stays shuts the face, and limits the growth by assumption. A lack of deposition by the precursor alone, or a window's upper end, is therefore no sign that it's stable. In the other limit, if its carbon can also become graphite with no barrier, which may be too easy, the precursor alone first goes on depositing at 325 °C in rev-vdW-DF2. Only bare C atoms and chains become graphite, so any other fragments can jam the face, and delay that by over 100 K. RuO3 leaves as fast as its vapour pressure in the model allows at 650 °C in r²SCAN+rVV10. That rate is an upper bound, and the pressure can be several powers of ten off, so any etching, onset or end of growth there is unsure. Up to 400 °C the film is etched as RuO4 in only some functionals (325 to 400 °C in RPBE), so that may be their error. Near or below the simulated amounts of O*, DFT's layers rebuild the face or react, so their saturation is unsure, and a real face may go on reacting.", "r²SCAN+rVV10": 598.0, "optB88-vdW": 598.0}, {"member": "Ru(10-15)", "note": "With shared crowding, none. The cycles already deposit from 548 K in optB88-vdW (solid RuO2), and only the favouring of that solid keeps this from counting. How much of it would form wasn't calculated. At 275 °C rev-vdW-DF2 favours solid RuO2 after O3, by 0.70 eV an atom. The model keeps such atoms on top, for another dose to remove, so a real film may be less pure, or that solid. At 300 °C in optB88-vdW the deposit rises in step with the precursor's dose, though the precursor alone deposits almost nothing. That run has only the shared steps, and may crowd the precursor's own O, N or Si differently, so either result may be false. In the model all sites are alike, and each fragment and top has the best place that was found, so on this face every site can act as the step's edge, and the terraces have no paths of their own. As the precursor lands, a ligand already lets go of much of its hold on the metal, so its binding includes that, and its first barriers aren't those of the whole molecule. Whether a search finds such a form is partly chance, and can make similar precursors' binding differ by over 2 eV. The precursor's carbon has no sink in the model's main runs, so any that stays shuts the face, and limits the growth by assumption. A lack of deposition by the precursor alone, or a window's upper end, is therefore no sign that it's stable. In the other limit, if its carbon can also become graphite with no barrier, which may be too easy, the precursor alone first goes on depositing at 300 °C in rev-vdW-DF2. Only bare C atoms and chains become graphite, so any other fragments can jam the face, and delay that by over 100 K. RuO2 or RuO3 leaves as fast as its vapour pressure in the model allows at 550 to 650 °C in rev-vdW-DF2; 600 to 650 °C in r²SCAN+rVV10; 525 to 650 °C in optB88-vdW; 400 to 600 °C in RPBE. That rate is an upper bound, and the pressure can be several powers of ten off, so any etching, onset or end of growth there is unsure. Growth counts as self-limited at 500 °C in rev-vdW-DF2; 550 °C in r²SCAN+rVV10; 500 to 525 °C in optB88-vdW, though it's unlimited at a lower temperature. Only thresholds tell the two apart, so it may still rise in step with the dose. At 275 °C in optB88-vdW the cycles don't settle, but swing, and their mean is given. Such swings need the model's uniform layer, and may not be real. Up to 400 °C the film is etched as RuO4 in only some functionals (300 to 400 °C in RPBE), so that may be their error. Near or below the simulated amounts of O*, DFT's layers rebuild the face or react, so their saturation is unsure, and a real face may go on reacting.", "rev-vdW-DF2": 548.0, "r²SCAN+rVV10": 598.0, "optB88-vdW": 598.0, "RPBE": 473.0}]}, {"quantity": "the lowest temperature at which the precursor by itself goes on depositing its metal, or a carbide, nitride, oxide or phosphide of it, in K", "methods_and_checks": ["Our own mean-field simulations of thermal ALD on one face of the film, every 25 °C from 50 to 650 °C, with rate constants from plane-wave DFT: rev-vdW-DF2's structures and vibrations, and each functional's single points. Doses are 10 Pa of the precursor for 2 s and 100 Pa of each co-reactant for 10 s. optB88-vdW is close kin to rev-vdW-DF2, and RPBE has no dispersion, which can give a molecule a false barrier to landing. The model has only the film's own surface and buries free carbon only where a quantity says so, so it can miss the decomposition that ends a real window. It assumes that by-products never return, so that an uphill cycle can run, that a dose of Si or B limits itself, and that just one layer of a compound film can react in a cycle, and mixes freely. It also assumes that H and a co-reactant's own species don't crowd the precursor's, though in DFT's layers they do. Many windows rest on that, so a note gives rev-vdW-DF2's value with shared crowding where it differs. Each cycle has its own list of steps, whose choice can change a carbon-bearing precursor's growth hundreds of times, and decide whether there is any. A full layer can jam, since a step's products need their whole size in it, which can give a false lack of growth. Growth can be very sensitive to those sizes: making one residue 7% smaller cut one cycle's a hundredfold, and giving fragments that differ only in H their own sizes, in place of one, moved some onsets by over 200 K, in several functionals alike. Growth counts as the film's where it's near its composition, the precursor doesn't go on depositing with its residues, and no one foreign solid stays favoured, with over one atom a nm² of its foreign elements on the face, through all the doses (in unlimited growth, the precursor's) of the last cycle, or of most of the last ones where they swing. One usually is after some dose, so a real film may be impure. Growth doesn't count as self-limited where a longer dose of the precursor, or of a co-reactant with Al or Zn, was found to raise the deposit steeply, to several layers. All four functionals put every checked deposition from a halide, a carbonyl or RuO4 too far uphill, by about half of its enthalpy's mean size, so a lack of growth, or etching, may be false even where they agree. This model missed our pass mark against published processes (70% of each outcome right, and temperatures within 50 K, better than guessing their median and 75% in order). So did an earlier version, whose cases guided its changes. It ran at its own doses, on flat faces, and is fitted to no case, but wasn't built blind to any. Growth counted, self-limited or not, at any temperature that the paper tried, unless one foreign solid stayed favoured. The figures are rev-vdW-DF2's. Its new cases are too few for a pass. Of 6 processes that grew the metal, it grew it in 3, but all of those are just old cases with one more dose. In 6 that grew an oxide or a nitride, it grew no metal, but nothing else either. For 7 precursors, its temperatures of decomposition were a mean 219 K from the published ones (42% of the absolute temperature; +162 K with its sign), or 120 K (23%; +40 K) if their carbon can become graphite, against 85 K for guessing their median. Many of the published ones are only upper bounds, and one is disputed. On the old cases, which are no test of the changes, it grew the metal in 19 of the 24 that did (RPBE in 4, and rev-vdW-DF2 in 2 if every adsorbate crowds every other), and wrongly in 3 of the 11 that didn't. It was off by 78 K (16%; +58 K) in 18 lowest reported temperatures of growth, against 47 K for guessing, and by 267 K (50%; +255 K) in 8 of decomposition, or 126 K (24%; +37 K) with graphite, against 86 K. Temperatures outside 50 to 650 °C count as those ends, and without graphite 9 of the 15 precursors didn't decompose below 650 °C. Most of the processes that grew the metal burn the ligands of Ru, Rh or Ir, and none confirms the model's growth from a chloride, or of a silicide or an aluminide. The model also missed our pass mark on published processes for Co, Cu, Ni, Pt, W and four nitrides, with no silicide or aluminide among them. They were listed beforehand, but the model was then changed after runs on closely related cycles, and a few weren't calculated. In rev-vdW-DF2 it grew the metal in 13 of 15 that did (7 if every adsorbate crowds every other, and 4 in RPBE), though two of those were only a Cu precursor's own decomposition. The count stayed at 13 until more of nitrogen's steps were added, which made it 14, but that came after these results had been seen, so the gain is no test. It grew the metal in just 2 of 12 more that had been set aside as poorer tests. It grew a conducting nitride in 2 of 10 that did, and only from 450 °C. Of 28 that gave an oxide, another nitride or nothing, it wrongly grew the conductor in 11 (4 with that crowding), and nothing in 14. With O₂ or O₃ as the only co-reactant, all 12 processes of Co, Cu, Ni and W really gave oxides, but it gave the metal in 7. It was off by a mean 122 K (23% of the absolute temperature; +89 K with its sign) in 11 lowest reported temperatures of growth, most of all on the nitrides, against 79 K for guessing their median. In 11 temperatures of decomposition, many only bounds and none on Cu or Ni, it was off by 264 K (51%; +264 K), or 135 K (26%; +84 K) with graphite, against 66 K. Those figures count as 650 °C the 2 that didn't grow below that, and the 7 that didn't decompose (1 with graphite)."], "members": [{"member": "Ru(0001)", "note": "No temperature can be given in RPBE. Perhaps lower in rev-vdW-DF2, r²SCAN+rVV10 and optB88-vdW. Its outcome depends on steps whose tops weren't found. The precursor's carbon has no sink in the model's main runs, so any that stays shuts the face, and limits the growth by assumption. A lack of deposition by the precursor alone, or a window's upper end, is therefore no sign that it's stable. In the other limit, if its carbon can also become graphite with no barrier, which may be too easy, the precursor alone first goes on depositing at 50 °C in rev-vdW-DF2. Only bare C atoms and chains become graphite, so any other fragments can jam the face, and delay that by over 100 K."}, {"member": "Ru(10-11)", "note": "No temperature can be given in rev-vdW-DF2, optB88-vdW and RPBE. The precursor's carbon has no sink in the model's main runs, so any that stays shuts the face, and limits the growth by assumption. A lack of deposition by the precursor alone, or a window's upper end, is therefore no sign that it's stable. In the other limit, if its carbon can also become graphite with no barrier, which may be too easy, the precursor alone first goes on depositing at 325 °C in rev-vdW-DF2. Only bare C atoms and chains become graphite, so any other fragments can jam the face, and delay that by over 100 K.", "r²SCAN+rVV10": 348.0}, {"member": "Ru(10-15)", "note": "No temperature can be given in rev-vdW-DF2, r²SCAN+rVV10, optB88-vdW and RPBE. At 300 °C in optB88-vdW the deposit rises in step with the precursor's dose, though the precursor alone deposits almost nothing. That run has only the shared steps, and may crowd the precursor's own O, N or Si differently, so either result may be false. In the model all sites are alike, and each fragment and top has the best place that was found, so on this face every site can act as the step's edge, and the terraces have no paths of their own. As the precursor lands, a ligand already lets go of much of its hold on the metal, so its binding includes that, and its first barriers aren't those of the whole molecule. Whether a search finds such a form is partly chance, and can make similar precursors' binding differ by over 2 eV. The precursor's carbon has no sink in the model's main runs, so any that stays shuts the face, and limits the growth by assumption. A lack of deposition by the precursor alone, or a window's upper end, is therefore no sign that it's stable. In the other limit, if its carbon can also become graphite with no barrier, which may be too easy, the precursor alone first goes on depositing at 300 °C in rev-vdW-DF2. Only bare C atoms and chains become graphite, so any other fragments can jam the face, and delay that by over 100 K."}]}, {"quantity": "the lowest temperature at which one dose of the precursor by itself leaves a C atom a nm² in broken ligands, in K", "methods_and_checks": ["Our own mean-field simulations of thermal ALD on one face of the film, every 25 °C from 50 to 650 °C, with rate constants from plane-wave DFT: rev-vdW-DF2's structures and vibrations, and each functional's single points. Doses are 10 Pa of the precursor for 2 s and 100 Pa of each co-reactant for 10 s. optB88-vdW is close kin to rev-vdW-DF2, and RPBE has no dispersion, which can give a molecule a false barrier to landing. The model has only the film's own surface and buries free carbon only where a quantity says so, so it can miss the decomposition that ends a real window. It assumes that by-products never return, so that an uphill cycle can run, that a dose of Si or B limits itself, and that just one layer of a compound film can react in a cycle, and mixes freely. It also assumes that H and a co-reactant's own species don't crowd the precursor's, though in DFT's layers they do. Many windows rest on that, so a note gives rev-vdW-DF2's value with shared crowding where it differs. Each cycle has its own list of steps, whose choice can change a carbon-bearing precursor's growth hundreds of times, and decide whether there is any. A full layer can jam, since a step's products need their whole size in it, which can give a false lack of growth. Growth can be very sensitive to those sizes: making one residue 7% smaller cut one cycle's a hundredfold, and giving fragments that differ only in H their own sizes, in place of one, moved some onsets by over 200 K, in several functionals alike. Growth counts as the film's where it's near its composition, the precursor doesn't go on depositing with its residues, and no one foreign solid stays favoured, with over one atom a nm² of its foreign elements on the face, through all the doses (in unlimited growth, the precursor's) of the last cycle, or of most of the last ones where they swing. One usually is after some dose, so a real film may be impure. Growth doesn't count as self-limited where a longer dose of the precursor, or of a co-reactant with Al or Zn, was found to raise the deposit steeply, to several layers. All four functionals put every checked deposition from a halide, a carbonyl or RuO4 too far uphill, by about half of its enthalpy's mean size, so a lack of growth, or etching, may be false even where they agree. This model missed our pass mark against published processes (70% of each outcome right, and temperatures within 50 K, better than guessing their median and 75% in order). So did an earlier version, whose cases guided its changes. It ran at its own doses, on flat faces, and is fitted to no case, but wasn't built blind to any. Growth counted, self-limited or not, at any temperature that the paper tried, unless one foreign solid stayed favoured. The figures are rev-vdW-DF2's. Its new cases are too few for a pass. Of 6 processes that grew the metal, it grew it in 3, but all of those are just old cases with one more dose. In 6 that grew an oxide or a nitride, it grew no metal, but nothing else either. For 7 precursors, its temperatures of decomposition were a mean 219 K from the published ones (42% of the absolute temperature; +162 K with its sign), or 120 K (23%; +40 K) if their carbon can become graphite, against 85 K for guessing their median. Many of the published ones are only upper bounds, and one is disputed. On the old cases, which are no test of the changes, it grew the metal in 19 of the 24 that did (RPBE in 4, and rev-vdW-DF2 in 2 if every adsorbate crowds every other), and wrongly in 3 of the 11 that didn't. It was off by 78 K (16%; +58 K) in 18 lowest reported temperatures of growth, against 47 K for guessing, and by 267 K (50%; +255 K) in 8 of decomposition, or 126 K (24%; +37 K) with graphite, against 86 K. Temperatures outside 50 to 650 °C count as those ends, and without graphite 9 of the 15 precursors didn't decompose below 650 °C. Most of the processes that grew the metal burn the ligands of Ru, Rh or Ir, and none confirms the model's growth from a chloride, or of a silicide or an aluminide. The model also missed our pass mark on published processes for Co, Cu, Ni, Pt, W and four nitrides, with no silicide or aluminide among them. They were listed beforehand, but the model was then changed after runs on closely related cycles, and a few weren't calculated. In rev-vdW-DF2 it grew the metal in 13 of 15 that did (7 if every adsorbate crowds every other, and 4 in RPBE), though two of those were only a Cu precursor's own decomposition. The count stayed at 13 until more of nitrogen's steps were added, which made it 14, but that came after these results had been seen, so the gain is no test. It grew the metal in just 2 of 12 more that had been set aside as poorer tests. It grew a conducting nitride in 2 of 10 that did, and only from 450 °C. Of 28 that gave an oxide, another nitride or nothing, it wrongly grew the conductor in 11 (4 with that crowding), and nothing in 14. With O₂ or O₃ as the only co-reactant, all 12 processes of Co, Cu, Ni and W really gave oxides, but it gave the metal in 7. It was off by a mean 122 K (23% of the absolute temperature; +89 K with its sign) in 11 lowest reported temperatures of growth, most of all on the nitrides, against 79 K for guessing their median. In 11 temperatures of decomposition, many only bounds and none on Cu or Ni, it was off by 264 K (51%; +264 K), or 135 K (26%; +84 K) with graphite, against 66 K. Those figures count as 650 °C the 2 that didn't grow below that, and the 7 that didn't decompose (1 with graphite)."], "members": [{"member": "Ru(0001)", "note": "None up to 923 K in RPBE. Perhaps lower in rev-vdW-DF2, r²SCAN+rVV10 and optB88-vdW. Its outcome depends on steps whose tops weren't found. The precursor's carbon has no sink in the model's main runs, so any that stays shuts the face, and limits the growth by assumption. A lack of deposition by the precursor alone, or a window's upper end, is therefore no sign that it's stable. In the other limit, if its carbon can also become graphite with no barrier, which may be too easy, the precursor alone first goes on depositing at 50 °C in rev-vdW-DF2. Only bare C atoms and chains become graphite, so any other fragments can jam the face, and delay that by over 100 K."}, {"member": "Ru(10-11)", "note": "None up to 923 K in RPBE. Perhaps lower in rev-vdW-DF2, r²SCAN+rVV10 and optB88-vdW. The precursor's carbon has no sink in the model's main runs, so any that stays shuts the face, and limits the growth by assumption. A lack of deposition by the precursor alone, or a window's upper end, is therefore no sign that it's stable. In the other limit, if its carbon can also become graphite with no barrier, which may be too easy, the precursor alone first goes on depositing at 325 °C in rev-vdW-DF2. Only bare C atoms and chains become graphite, so any other fragments can jam the face, and delay that by over 100 K."}, {"member": "Ru(10-15)", "note": "Perhaps lower in rev-vdW-DF2, r²SCAN+rVV10 and optB88-vdW. At 300 °C in optB88-vdW the deposit rises in step with the precursor's dose, though the precursor alone deposits almost nothing. That run has only the shared steps, and may crowd the precursor's own O, N or Si differently, so either result may be false. In the model all sites are alike, and each fragment and top has the best place that was found, so on this face every site can act as the step's edge, and the terraces have no paths of their own. As the precursor lands, a ligand already lets go of much of its hold on the metal, so its binding includes that, and its first barriers aren't those of the whole molecule. Whether a search finds such a form is partly chance, and can make similar precursors' binding differ by over 2 eV. The precursor's carbon has no sink in the model's main runs, so any that stays shuts the face, and limits the growth by assumption. A lack of deposition by the precursor alone, or a window's upper end, is therefore no sign that it's stable. In the other limit, if its carbon can also become graphite with no barrier, which may be too easy, the precursor alone first goes on depositing at 300 °C in rev-vdW-DF2. Only bare C atoms and chains become graphite, so any other fragments can jam the face, and delay that by over 100 K.", "RPBE": 373.0}]}, {"quantity": "the lowest temperature at which the precursor by itself goes on depositing if its carbon can also become graphite with no barrier, in K", "methods_and_checks": ["Our own mean-field simulations of thermal ALD on one face of the film, every 25 °C from 50 to 650 °C, with rate constants from plane-wave DFT: rev-vdW-DF2's structures and vibrations, and each functional's single points. Doses are 10 Pa of the precursor for 2 s and 100 Pa of each co-reactant for 10 s. optB88-vdW is close kin to rev-vdW-DF2, and RPBE has no dispersion, which can give a molecule a false barrier to landing. The model has only the film's own surface and buries free carbon only where a quantity says so, so it can miss the decomposition that ends a real window. It assumes that by-products never return, so that an uphill cycle can run, that a dose of Si or B limits itself, and that just one layer of a compound film can react in a cycle, and mixes freely. It also assumes that H and a co-reactant's own species don't crowd the precursor's, though in DFT's layers they do. Many windows rest on that, so a note gives rev-vdW-DF2's value with shared crowding where it differs. Each cycle has its own list of steps, whose choice can change a carbon-bearing precursor's growth hundreds of times, and decide whether there is any. A full layer can jam, since a step's products need their whole size in it, which can give a false lack of growth. Growth can be very sensitive to those sizes: making one residue 7% smaller cut one cycle's a hundredfold, and giving fragments that differ only in H their own sizes, in place of one, moved some onsets by over 200 K, in several functionals alike. Growth counts as the film's where it's near its composition, the precursor doesn't go on depositing with its residues, and no one foreign solid stays favoured, with over one atom a nm² of its foreign elements on the face, through all the doses (in unlimited growth, the precursor's) of the last cycle, or of most of the last ones where they swing. One usually is after some dose, so a real film may be impure. Growth doesn't count as self-limited where a longer dose of the precursor, or of a co-reactant with Al or Zn, was found to raise the deposit steeply, to several layers. All four functionals put every checked deposition from a halide, a carbonyl or RuO4 too far uphill, by about half of its enthalpy's mean size, so a lack of growth, or etching, may be false even where they agree. This model missed our pass mark against published processes (70% of each outcome right, and temperatures within 50 K, better than guessing their median and 75% in order). So did an earlier version, whose cases guided its changes. It ran at its own doses, on flat faces, and is fitted to no case, but wasn't built blind to any. Growth counted, self-limited or not, at any temperature that the paper tried, unless one foreign solid stayed favoured. The figures are rev-vdW-DF2's. Its new cases are too few for a pass. Of 6 processes that grew the metal, it grew it in 3, but all of those are just old cases with one more dose. In 6 that grew an oxide or a nitride, it grew no metal, but nothing else either. For 7 precursors, its temperatures of decomposition were a mean 219 K from the published ones (42% of the absolute temperature; +162 K with its sign), or 120 K (23%; +40 K) if their carbon can become graphite, against 85 K for guessing their median. Many of the published ones are only upper bounds, and one is disputed. On the old cases, which are no test of the changes, it grew the metal in 19 of the 24 that did (RPBE in 4, and rev-vdW-DF2 in 2 if every adsorbate crowds every other), and wrongly in 3 of the 11 that didn't. It was off by 78 K (16%; +58 K) in 18 lowest reported temperatures of growth, against 47 K for guessing, and by 267 K (50%; +255 K) in 8 of decomposition, or 126 K (24%; +37 K) with graphite, against 86 K. Temperatures outside 50 to 650 °C count as those ends, and without graphite 9 of the 15 precursors didn't decompose below 650 °C. Most of the processes that grew the metal burn the ligands of Ru, Rh or Ir, and none confirms the model's growth from a chloride, or of a silicide or an aluminide. The model also missed our pass mark on published processes for Co, Cu, Ni, Pt, W and four nitrides, with no silicide or aluminide among them. They were listed beforehand, but the model was then changed after runs on closely related cycles, and a few weren't calculated. In rev-vdW-DF2 it grew the metal in 13 of 15 that did (7 if every adsorbate crowds every other, and 4 in RPBE), though two of those were only a Cu precursor's own decomposition. The count stayed at 13 until more of nitrogen's steps were added, which made it 14, but that came after these results had been seen, so the gain is no test. It grew the metal in just 2 of 12 more that had been set aside as poorer tests. It grew a conducting nitride in 2 of 10 that did, and only from 450 °C. Of 28 that gave an oxide, another nitride or nothing, it wrongly grew the conductor in 11 (4 with that crowding), and nothing in 14. With O₂ or O₃ as the only co-reactant, all 12 processes of Co, Cu, Ni and W really gave oxides, but it gave the metal in 7. It was off by a mean 122 K (23% of the absolute temperature; +89 K with its sign) in 11 lowest reported temperatures of growth, most of all on the nitrides, against 79 K for guessing their median. In 11 temperatures of decomposition, many only bounds and none on Cu or Ni, it was off by 264 K (51%; +264 K), or 135 K (26%; +84 K) with graphite, against 66 K. Those figures count as 650 °C the 2 that didn't grow below that, and the 7 that didn't decompose (1 with graphite)."], "members": [{"member": "Ru(0001)", "note": "No temperature can be given in RPBE. Perhaps lower in rev-vdW-DF2, r²SCAN+rVV10 and optB88-vdW. Its outcome depends on steps whose tops weren't found. The precursor's carbon has no sink in the model's main runs, so any that stays shuts the face, and limits the growth by assumption. A lack of deposition by the precursor alone, or a window's upper end, is therefore no sign that it's stable. In the other limit, if its carbon can also become graphite with no barrier, which may be too easy, the precursor alone first goes on depositing at 50 °C in rev-vdW-DF2. Only bare C atoms and chains become graphite, so any other fragments can jam the face, and delay that by over 100 K."}, {"member": "Ru(10-11)", "note": "No temperature can be given in RPBE. The precursor's carbon has no sink in the model's main runs, so any that stays shuts the face, and limits the growth by assumption. A lack of deposition by the precursor alone, or a window's upper end, is therefore no sign that it's stable. In the other limit, if its carbon can also become graphite with no barrier, which may be too easy, the precursor alone first goes on depositing at 325 °C in rev-vdW-DF2. Only bare C atoms and chains become graphite, so any other fragments can jam the face, and delay that by over 100 K.", "rev-vdW-DF2": 598.0, "r²SCAN+rVV10": 348.0}, {"member": "Ru(10-15)", "note": "At 300 °C in optB88-vdW the deposit rises in step with the precursor's dose, though the precursor alone deposits almost nothing. That run has only the shared steps, and may crowd the precursor's own O, N or Si differently, so either result may be false. In the model all sites are alike, and each fragment and top has the best place that was found, so on this face every site can act as the step's edge, and the terraces have no paths of their own. As the precursor lands, a ligand already lets go of much of its hold on the metal, so its binding includes that, and its first barriers aren't those of the whole molecule. Whether a search finds such a form is partly chance, and can make similar precursors' binding differ by over 2 eV. The precursor's carbon has no sink in the model's main runs, so any that stays shuts the face, and limits the growth by assumption. A lack of deposition by the precursor alone, or a window's upper end, is therefore no sign that it's stable. In the other limit, if its carbon can also become graphite with no barrier, which may be too easy, the precursor alone first goes on depositing at 300 °C in rev-vdW-DF2. Only bare C atoms and chains become graphite, so any other fragments can jam the face, and delay that by over 100 K.", "r²SCAN+rVV10": 623.0, "RPBE": 498.0}]}, {"quantity": "the width of the film's window of self-limited growth up to 400 °C, in K (25 for each temperature in it)", "methods_and_checks": ["Our own mean-field simulations of thermal ALD on one face of the film, every 25 °C from 50 to 650 °C, with rate constants from plane-wave DFT: rev-vdW-DF2's structures and vibrations, and each functional's single points. Doses are 10 Pa of the precursor for 2 s and 100 Pa of each co-reactant for 10 s. optB88-vdW is close kin to rev-vdW-DF2, and RPBE has no dispersion, which can give a molecule a false barrier to landing. The model has only the film's own surface and buries free carbon only where a quantity says so, so it can miss the decomposition that ends a real window. It assumes that by-products never return, so that an uphill cycle can run, that a dose of Si or B limits itself, and that just one layer of a compound film can react in a cycle, and mixes freely. It also assumes that H and a co-reactant's own species don't crowd the precursor's, though in DFT's layers they do. Many windows rest on that, so a note gives rev-vdW-DF2's value with shared crowding where it differs. Each cycle has its own list of steps, whose choice can change a carbon-bearing precursor's growth hundreds of times, and decide whether there is any. A full layer can jam, since a step's products need their whole size in it, which can give a false lack of growth. Growth can be very sensitive to those sizes: making one residue 7% smaller cut one cycle's a hundredfold, and giving fragments that differ only in H their own sizes, in place of one, moved some onsets by over 200 K, in several functionals alike. Growth counts as the film's where it's near its composition, the precursor doesn't go on depositing with its residues, and no one foreign solid stays favoured, with over one atom a nm² of its foreign elements on the face, through all the doses (in unlimited growth, the precursor's) of the last cycle, or of most of the last ones where they swing. One usually is after some dose, so a real film may be impure. Growth doesn't count as self-limited where a longer dose of the precursor, or of a co-reactant with Al or Zn, was found to raise the deposit steeply, to several layers. All four functionals put every checked deposition from a halide, a carbonyl or RuO4 too far uphill, by about half of its enthalpy's mean size, so a lack of growth, or etching, may be false even where they agree. This model missed our pass mark against published processes (70% of each outcome right, and temperatures within 50 K, better than guessing their median and 75% in order). So did an earlier version, whose cases guided its changes. It ran at its own doses, on flat faces, and is fitted to no case, but wasn't built blind to any. Growth counted, self-limited or not, at any temperature that the paper tried, unless one foreign solid stayed favoured. The figures are rev-vdW-DF2's. Its new cases are too few for a pass. Of 6 processes that grew the metal, it grew it in 3, but all of those are just old cases with one more dose. In 6 that grew an oxide or a nitride, it grew no metal, but nothing else either. For 7 precursors, its temperatures of decomposition were a mean 219 K from the published ones (42% of the absolute temperature; +162 K with its sign), or 120 K (23%; +40 K) if their carbon can become graphite, against 85 K for guessing their median. Many of the published ones are only upper bounds, and one is disputed. On the old cases, which are no test of the changes, it grew the metal in 19 of the 24 that did (RPBE in 4, and rev-vdW-DF2 in 2 if every adsorbate crowds every other), and wrongly in 3 of the 11 that didn't. It was off by 78 K (16%; +58 K) in 18 lowest reported temperatures of growth, against 47 K for guessing, and by 267 K (50%; +255 K) in 8 of decomposition, or 126 K (24%; +37 K) with graphite, against 86 K. Temperatures outside 50 to 650 °C count as those ends, and without graphite 9 of the 15 precursors didn't decompose below 650 °C. Most of the processes that grew the metal burn the ligands of Ru, Rh or Ir, and none confirms the model's growth from a chloride, or of a silicide or an aluminide. The model also missed our pass mark on published processes for Co, Cu, Ni, Pt, W and four nitrides, with no silicide or aluminide among them. They were listed beforehand, but the model was then changed after runs on closely related cycles, and a few weren't calculated. In rev-vdW-DF2 it grew the metal in 13 of 15 that did (7 if every adsorbate crowds every other, and 4 in RPBE), though two of those were only a Cu precursor's own decomposition. The count stayed at 13 until more of nitrogen's steps were added, which made it 14, but that came after these results had been seen, so the gain is no test. It grew the metal in just 2 of 12 more that had been set aside as poorer tests. It grew a conducting nitride in 2 of 10 that did, and only from 450 °C. Of 28 that gave an oxide, another nitride or nothing, it wrongly grew the conductor in 11 (4 with that crowding), and nothing in 14. With O₂ or O₃ as the only co-reactant, all 12 processes of Co, Cu, Ni and W really gave oxides, but it gave the metal in 7. It was off by a mean 122 K (23% of the absolute temperature; +89 K with its sign) in 11 lowest reported temperatures of growth, most of all on the nitrides, against 79 K for guessing their median. In 11 temperatures of decomposition, many only bounds and none on Cu or Ni, it was off by 264 K (51%; +264 K), or 135 K (26%; +84 K) with graphite, against 66 K. Those figures count as 650 °C the 2 that didn't grow below that, and the 7 that didn't decompose (1 with graphite)."], "members": [{"member": "Ru(0001)", "note": "With shared crowding, 0 K. The precursor's own deposition leaves 0 K of rev-vdW-DF2's window if its carbon can also become graphite with no barrier. At 350 °C rev-vdW-DF2 favours solid C after Ru(C6H6)(chd), by 0.57 eV an atom; and RuO2 after O3, by 0.77 eV an atom. The model keeps such atoms on top, for another dose to remove, so a real film may be less pure, or that solid. Its outcome depends on steps whose tops weren't found. The precursor's carbon has no sink in the model's main runs, so any that stays shuts the face, and limits the growth by assumption. A lack of deposition by the precursor alone, or a window's upper end, is therefore no sign that it's stable. In the other limit, if its carbon can also become graphite with no barrier, which may be too easy, the precursor alone first goes on depositing at 50 °C in rev-vdW-DF2. Only bare C atoms and chains become graphite, so any other fragments can jam the face, and delay that by over 100 K. Up to 400 °C the film is etched as RuO4 in only some functionals (350 to 400 °C in RPBE), so that may be their error.", "rev-vdW-DF2": 125.0, "r²SCAN+rVV10": 100.0, "optB88-vdW": 100.0, "RPBE": 0.0}, {"member": "Ru(10-11)", "note": "With shared crowding, 0 K. The precursor's own deposition leaves 25 K of rev-vdW-DF2's window if its carbon can also become graphite with no barrier. At 350 °C rev-vdW-DF2 favours solid C after Ru(C6H6)(chd), by 0.48 eV an atom; and RuO2 after O3, by 0.66 eV an atom. The model keeps such atoms on top, for another dose to remove, so a real film may be less pure, or that solid. The precursor's carbon has no sink in the model's main runs, so any that stays shuts the face, and limits the growth by assumption. A lack of deposition by the precursor alone, or a window's upper end, is therefore no sign that it's stable. In the other limit, if its carbon can also become graphite with no barrier, which may be too easy, the precursor alone first goes on depositing at 325 °C in rev-vdW-DF2. Only bare C atoms and chains become graphite, so any other fragments can jam the face, and delay that by over 100 K. RuO3 leaves as fast as its vapour pressure in the model allows at 650 °C in r²SCAN+rVV10. That rate is an upper bound, and the pressure can be several powers of ten off, so any etching, onset or end of growth there is unsure. Up to 400 °C the film is etched as RuO4 in only some functionals (325 to 400 °C in RPBE), so that may be their error. Near or below the simulated amounts of O*, DFT's layers rebuild the face or react, so their saturation is unsure, and a real face may go on reacting.", "rev-vdW-DF2": 125.0, "r²SCAN+rVV10": 100.0, "optB88-vdW": 100.0, "RPBE": 0.0}, {"member": "Ru(10-15)", "note": "At 300 °C in optB88-vdW the deposit rises in step with the precursor's dose, though the precursor alone deposits almost nothing. That run has only the shared steps, and may crowd the precursor's own O, N or Si differently, so either result may be false. In the model all sites are alike, and each fragment and top has the best place that was found, so on this face every site can act as the step's edge, and the terraces have no paths of their own. As the precursor lands, a ligand already lets go of much of its hold on the metal, so its binding includes that, and its first barriers aren't those of the whole molecule. Whether a search finds such a form is partly chance, and can make similar precursors' binding differ by over 2 eV. The precursor's carbon has no sink in the model's main runs, so any that stays shuts the face, and limits the growth by assumption. A lack of deposition by the precursor alone, or a window's upper end, is therefore no sign that it's stable. In the other limit, if its carbon can also become graphite with no barrier, which may be too easy, the precursor alone first goes on depositing at 300 °C in rev-vdW-DF2. Only bare C atoms and chains become graphite, so any other fragments can jam the face, and delay that by over 100 K. RuO2 or RuO3 leaves as fast as its vapour pressure in the model allows at 550 to 650 °C in rev-vdW-DF2; 600 to 650 °C in r²SCAN+rVV10; 525 to 650 °C in optB88-vdW; 400 to 600 °C in RPBE. That rate is an upper bound, and the pressure can be several powers of ten off, so any etching, onset or end of growth there is unsure. Growth counts as self-limited at 500 °C in rev-vdW-DF2; 550 °C in r²SCAN+rVV10; 500 to 525 °C in optB88-vdW, though it's unlimited at a lower temperature. Only thresholds tell the two apart, so it may still rise in step with the dose. At 275 °C in optB88-vdW the cycles don't settle, but swing, and their mean is given. Such swings need the model's uniform layer, and may not be real. Up to 400 °C the film is etched as RuO4 in only some functionals (300 to 400 °C in RPBE), so that may be their error. Near or below the simulated amounts of O*, DFT's layers rebuild the face or react, so their saturation is unsure, and a real face may go on reacting.", "rev-vdW-DF2": 0.0, "r²SCAN+rVV10": 0.0, "optB88-vdW": 0.0, "RPBE": 25.0}], "agreement": {"margin": 25.0, "all methods but RPBE": {"on_each_member's_sign": {"agree": 2, "disagree": 0, "too_close_to_tell": 1}, "on_each_pair's_order": {"agree": 2, "disagree": 0, "too_close_to_tell": 1}}, "all methods": {"on_each_member's_sign": {"agree": 0, "disagree": 0, "too_close_to_tell": 3}, "on_each_pair's_order": {"agree": 0, "disagree": 0, "too_close_to_tell": 3}}, "r²SCAN+rVV10 against rev-vdW-DF2": {"on_each_member's_sign": {"agree": 2, "disagree": 0, "too_close_to_tell": 1}, "on_each_pair's_order": {"agree": 2, "disagree": 0, "too_close_to_tell": 1}, "mean_difference": -16.7, "mean_absolute_difference_as_percent_of_the_mean_size": 20.0, "mean_absolute_difference_in_changes_between_members_as_percent_of_their_mean_size": 20.0}, "optB88-vdW against rev-vdW-DF2": {"on_each_member's_sign": {"agree": 2, "disagree": 0, "too_close_to_tell": 1}, "on_each_pair's_order": {"agree": 2, "disagree": 0, "too_close_to_tell": 1}, "mean_difference": -16.7, "mean_absolute_difference_as_percent_of_the_mean_size": 20.0, "mean_absolute_difference_in_changes_between_members_as_percent_of_their_mean_size": 20.0}, "RPBE against rev-vdW-DF2": {"on_each_member's_sign": {"agree": 0, "disagree": 0, "too_close_to_tell": 3}, "on_each_pair's_order": {"agree": 0, "disagree": 0, "too_close_to_tell": 3}, "mean_difference": -75.0, "mean_absolute_difference_as_percent_of_the_mean_size": 110.0, "mean_absolute_difference_in_changes_between_members_as_percent_of_their_mean_size": 120.0}}}]}